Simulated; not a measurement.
{"formula": "LaNi5Al7", "space_group": "Imm2", "property": "plasma frequency and Fermi velocity", "method": {"name": "r²SCAN", "program": "The DFT code and BoltzTraP2 26.3.1", "known_error": "In our tests on 28 metals, its plasma frequencies missed the measured ones by 13% in the median and were mostly too high, most of all in the magnets Fe and FeSn, at 1.7 and 2.6 times the measured."}, "notes": ["BoltzTraP2 interpolated the bands from 1245 irreducible k-points. The sums over the Fermi surface are at 300 K, without spin–orbit coupling. The plasma frequency is Drude's, unscreened. All electrons are taken to have one mean free path λ, which isn't calculated. Correlations that make electrons heavier are left out."], "structure": {"cell": {"a": 4.973, "b": 8.732, "c": 8.556}, "sites": [["La", "2a", 0, 0, 0], ["Ni", "2b", 0, 0.5, 0.2746], ["Ni", "8e", 0.2485, 0.2584, 0.7571], ["Al", "2a", 0, 0, 0.3537], ["Al", "2a", 0, 0, 0.6612], ["Al", "2b", 0, 0.5, 0.737], ["Al", "4d", 0, 0.2847, 0.4983], ["Al", "4d", 0, 0.3483, 0.0253]], "relaxed_in": "r²SCAN", "starting_structure": "a guess, made by putting other elements into a known structure and scaling its cell"}, "values": {"plasma_frequency_eV": 2.3, "rms_fermi_velocity_1e5_m_per_s": 3.05, "resistivity_times_mean_free_path_1e-16_ohm_m2": 32.9, "lowest_plasma_frequency_eV": 1.75, "highest_plasma_frequency_eV": 3.06, "resistivity_times_mean_free_path_along_best_axis_1e-16_ohm_m2": 20.8, "resistivity_times_mean_free_path_along_worst_axis_1e-16_ohm_m2": 50.0}, "ground_state": {"method": "r²SCAN", "program": "dft", "energy_above_hull_meV_per_atom": 112, "magnetic_order": "none"}, "notes_on_the_results": {"notes": ["The plasma frequency is 3.06 eV along c, 1.85 along b and 1.75 along a, with a root mean square of 2.30. On their own k-mesh, these sums have 0.31 states per eV and atom at the Fermi level.", "The resistivity times λ is 20.8 × 10⁻¹⁶ Ω m² along c, 43.3 along b and 50.0 along a, with a harmonic mean of 32.9."]}, "run_times": {"this_property": ["r²SCAN single point with band energies, 8 runs (13 atoms, 256 k-points): from 10 s (bands at 72 k-points) to 28 s (bands at 320 k-points) on 16 vCPUs (AMD EPYC), summing to 2.9 min.", "BoltzTraP2, band interpolation and Boltzmann transport, 4 runs (13 atoms, 5 bands): from 4 s (72 irreducible k-points) to 10 s (1,245 irreducible k-points) on 4 vCPUs (AMD EPYC), summing to 23 s.", "Together these used 48 vCPU-minutes."]}}